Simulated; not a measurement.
{"series": "Thermal ALD on C54-TiSi₂(131) from Ti(N(CH3)2)3Cp", "what_changes": "the co-reactant", "about": "These values are gathered from the members' own records, and the series may have further members that aren't given here. A pair of members is compared in the methods that have both. The methods disagree on it if two put it in opposite orders, each by more than any stated margin, and it's otherwise too close to tell if one is within that margin. Signs are counted likewise. A percentage is null where the mean size is within the margin. Agreement between methods doesn't show that they're right.", "quantities": [{"quantity": "the width of the film's window of self-limited growth up to 400 °C, in K (25 for each temperature in it)", "methods_and_checks": ["Our own mean-field simulations of thermal ALD on one face of the film, every 25 °C from 50 to 650 °C, with rate constants from plane-wave DFT: rev-vdW-DF2's structures and vibrations, and each functional's single points. Doses are 10 Pa of the precursor for 2 s and 100 Pa of each co-reactant for 10 s. optB88-vdW is close kin to rev-vdW-DF2, and RPBE has no dispersion, which can give a molecule a false barrier to landing. The model has only the film's own surface and buries free carbon only where a quantity says so, so it can miss the decomposition that ends a real window. It assumes that by-products never return, so that an uphill cycle can run, that a dose of Si or B limits itself, and that just one layer of a compound film can react in a cycle, and mixes freely. It also assumes that H and a co-reactant's own species don't crowd the precursor's, though in DFT's layers they do. Many windows rest on that, so a note gives rev-vdW-DF2's value with shared crowding where it differs. Each cycle has its own list of steps, whose choice can change a carbon-bearing precursor's growth hundreds of times, and decide whether there is any. A full layer can jam, since a step's products need their whole size in it, which can give a false lack of growth. Growth can be very sensitive to those sizes: making one residue 7% smaller cut one cycle's a hundredfold, and giving fragments that differ only in H their own sizes, in place of one, moved some onsets by over 200 K, in several functionals alike. Growth counts as the film's where it's near its composition, the precursor doesn't go on depositing with its residues, and no one foreign solid stays favoured, with over one atom a nm² of its foreign elements on the face, through all the doses (in unlimited growth, the precursor's) of the last cycle, or of most of the last ones where they swing. One usually is after some dose, so a real film may be impure. Growth doesn't count as self-limited where a longer dose of the precursor, or of a co-reactant with Al or Zn, was found to raise the deposit steeply, to several layers. All four functionals put every checked deposition from a halide, a carbonyl or RuO4 too far uphill, by about half of its enthalpy's mean size, so a lack of growth, or etching, may be false even where they agree. This model missed our pass mark against published processes (70% of each outcome right, and temperatures within 50 K, better than guessing their median and 75% in order). So did an earlier version, whose cases guided its changes. It ran at its own doses, on flat faces, and is fitted to no case, but wasn't built blind to any. Growth counted, self-limited or not, at any temperature that the paper tried, unless one foreign solid stayed favoured. The figures are rev-vdW-DF2's. Its new cases are too few for a pass. Of 6 processes that grew the metal, it grew it in 3, but all of those are just old cases with one more dose. In 6 that grew an oxide or a nitride, it grew no metal, but nothing else either. For 7 precursors, its temperatures of decomposition were a mean 219 K from the published ones (42% of the absolute temperature; +162 K with its sign), or 120 K (23%; +40 K) if their carbon can become graphite, against 85 K for guessing their median. Many of the published ones are only upper bounds, and one is disputed. On the old cases, which are no test of the changes, it grew the metal in 19 of the 24 that did (RPBE in 4, and rev-vdW-DF2 in 2 if every adsorbate crowds every other), and wrongly in 3 of the 11 that didn't. It was off by 78 K (16%; +58 K) in 18 lowest reported temperatures of growth, against 47 K for guessing, and by 267 K (50%; +255 K) in 8 of decomposition, or 126 K (24%; +37 K) with graphite, against 86 K. Temperatures outside 50 to 650 °C count as those ends, and without graphite 9 of the 15 precursors didn't decompose below 650 °C. Most of the processes that grew the metal burn the ligands of Ru, Rh or Ir, and none confirms the model's growth from a chloride, or of a silicide or an aluminide. The model also missed our pass mark on published processes for Co, Cu, Ni, Pt, W and four nitrides, with no silicide or aluminide among them. They were listed beforehand, but the model was then changed after runs on closely related cycles, and a few weren't calculated. In rev-vdW-DF2 it grew the metal in 13 of 15 that did (7 if every adsorbate crowds every other, and 4 in RPBE), though two of those were only a Cu precursor's own decomposition. The count stayed at 13 until more of nitrogen's steps were added, which made it 14, but that came after these results had been seen, so the gain is no test. It grew the metal in just 2 of 12 more that had been set aside as poorer tests. It grew a conducting nitride in 2 of 10 that did, and only from 450 °C. Of 28 that gave an oxide, another nitride or nothing, it wrongly grew the conductor in 11 (4 with that crowding), and nothing in 14. With O₂ or O₃ as the only co-reactant, all 12 processes of Co, Cu, Ni and W really gave oxides, but it gave the metal in 7. It was off by a mean 122 K (23% of the absolute temperature; +89 K with its sign) in 11 lowest reported temperatures of growth, most of all on the nitrides, against 79 K for guessing their median. In 11 temperatures of decomposition, many only bounds and none on Cu or Ni, it was off by 264 K (51%; +264 K), or 135 K (26%; +84 K) with graphite, against 66 K. Those figures count as 650 °C the 2 that didn't grow below that, and the 7 that didn't decompose (1 with graphite)."], "members": [{"member": "Si2Cl6 and then H2", "note": "As the precursor lands, a ligand already lets go of much of its hold on the metal, so its binding includes that, and its first barriers aren't those of the whole molecule. Whether a search finds such a form is partly chance, and can make similar precursors' binding differ by over 2 eV. The precursor's carbon has no sink in the model's main runs, so any that stays shuts the face, and limits the growth by assumption. A lack of deposition by the precursor alone, or a window's upper end, is therefore no sign that it's stable. In the other limit, if its carbon can also become graphite with no barrier, which may be too easy, the precursor alone first goes on depositing at 400 °C in rev-vdW-DF2. Only bare C atoms and chains become graphite, so any other fragments can jam the face, and delay that by over 100 K. Near or below the simulated amounts of N*, DFT's layers rebuild the face or react, so their saturation is unsure, and a real face may go on reacting.", "rev-vdW-DF2": 0.0, "r²SCAN+rVV10": 0.0, "optB88-vdW": 0.0, "RPBE": 0.0}, {"member": "Si2H6", "note": "As the precursor lands, a ligand already lets go of much of its hold on the metal, so its binding includes that, and its first barriers aren't those of the whole molecule. Whether a search finds such a form is partly chance, and can make similar precursors' binding differ by over 2 eV. The precursor's carbon has no sink in the model's main runs, so any that stays shuts the face, and limits the growth by assumption. A lack of deposition by the precursor alone, or a window's upper end, is therefore no sign that it's stable. In the other limit, if its carbon can also become graphite with no barrier, which may be too easy, the precursor alone first goes on depositing at 400 °C in rev-vdW-DF2. Only bare C atoms and chains become graphite, so any other fragments can jam the face, and delay that by over 100 K. Near or below the simulated amounts of Si*, DFT's layers rebuild the face or react, so their saturation is unsure, and a real face may go on reacting.", "rev-vdW-DF2": 0.0, "r²SCAN+rVV10": 0.0, "optB88-vdW": 0.0, "RPBE": 0.0}, {"member": "Si3H8", "note": "As the precursor lands, a ligand already lets go of much of its hold on the metal, so its binding includes that, and its first barriers aren't those of the whole molecule. Whether a search finds such a form is partly chance, and can make similar precursors' binding differ by over 2 eV. The precursor's carbon has no sink in the model's main runs, so any that stays shuts the face, and limits the growth by assumption. A lack of deposition by the precursor alone, or a window's upper end, is therefore no sign that it's stable. In the other limit, if its carbon can also become graphite with no barrier, which may be too easy, the precursor alone first goes on depositing at 400 °C in rev-vdW-DF2. Only bare C atoms and chains become graphite, so any other fragments can jam the face, and delay that by over 100 K. Near or below the simulated amounts of Si*, DFT's layers rebuild the face or react, so their saturation is unsure, and a real face may go on reacting.", "rev-vdW-DF2": 0.0, "r²SCAN+rVV10": 0.0, "optB88-vdW": 0.0, "RPBE": 0.0}, {"member": "SiCl4 and then H2", "note": "As the precursor lands, a ligand already lets go of much of its hold on the metal, so its binding includes that, and its first barriers aren't those of the whole molecule. Whether a search finds such a form is partly chance, and can make similar precursors' binding differ by over 2 eV. The precursor's carbon has no sink in the model's main runs, so any that stays shuts the face, and limits the growth by assumption. A lack of deposition by the precursor alone, or a window's upper end, is therefore no sign that it's stable. In the other limit, if its carbon can also become graphite with no barrier, which may be too easy, the precursor alone first goes on depositing at 400 °C in rev-vdW-DF2. Only bare C atoms and chains become graphite, so any other fragments can jam the face, and delay that by over 100 K. Near or below the simulated amounts of N*, DFT's layers rebuild the face or react, so their saturation is unsure, and a real face may go on reacting.", "rev-vdW-DF2": 0.0, "r²SCAN+rVV10": 0.0, "optB88-vdW": 0.0, "RPBE": 0.0}, {"member": "SiH2Cl2", "note": "As the precursor lands, a ligand already lets go of much of its hold on the metal, so its binding includes that, and its first barriers aren't those of the whole molecule. Whether a search finds such a form is partly chance, and can make similar precursors' binding differ by over 2 eV. The precursor's carbon has no sink in the model's main runs, so any that stays shuts the face, and limits the growth by assumption. A lack of deposition by the precursor alone, or a window's upper end, is therefore no sign that it's stable. In the other limit, if its carbon can also become graphite with no barrier, which may be too easy, the precursor alone first goes on depositing at 400 °C in rev-vdW-DF2. Only bare C atoms and chains become graphite, so any other fragments can jam the face, and delay that by over 100 K. Near or below the simulated amounts of Si*, DFT's layers rebuild the face or react, so their saturation is unsure, and a real face may go on reacting.", "rev-vdW-DF2": 0.0, "r²SCAN+rVV10": 0.0, "optB88-vdW": 0.0, "RPBE": 0.0}, {"member": "SiH2I2", "note": "As the precursor lands, a ligand already lets go of much of its hold on the metal, so its binding includes that, and its first barriers aren't those of the whole molecule. Whether a search finds such a form is partly chance, and can make similar precursors' binding differ by over 2 eV. The precursor's carbon has no sink in the model's main runs, so any that stays shuts the face, and limits the growth by assumption. A lack of deposition by the precursor alone, or a window's upper end, is therefore no sign that it's stable. In the other limit, if its carbon can also become graphite with no barrier, which may be too easy, the precursor alone first goes on depositing at 400 °C in rev-vdW-DF2. Only bare C atoms and chains become graphite, so any other fragments can jam the face, and delay that by over 100 K. Near or below the simulated amounts of Si*, DFT's layers rebuild the face or react, so their saturation is unsure, and a real face may go on reacting.", "rev-vdW-DF2": 0.0, "r²SCAN+rVV10": 0.0, "optB88-vdW": 0.0, "RPBE": 0.0}, {"member": "SiH3CH3", "note": "As the precursor lands, a ligand already lets go of much of its hold on the metal, so its binding includes that, and its first barriers aren't those of the whole molecule. Whether a search finds such a form is partly chance, and can make similar precursors' binding differ by over 2 eV. The precursor's carbon has no sink in the model's main runs, so any that stays shuts the face, and limits the growth by assumption. A lack of deposition by the precursor alone, or a window's upper end, is therefore no sign that it's stable. In the other limit, if its carbon can also become graphite with no barrier, which may be too easy, the precursor alone first goes on depositing at 400 °C in rev-vdW-DF2. Only bare C atoms and chains become graphite, so any other fragments can jam the face, and delay that by over 100 K. Near or below the simulated amounts of Si*, DFT's layers rebuild the face or react, so their saturation is unsure, and a real face may go on reacting.", "rev-vdW-DF2": 0.0, "r²SCAN+rVV10": 0.0, "optB88-vdW": 0.0, "RPBE": 0.0}, {"member": "SiH3Cl", "note": "As the precursor lands, a ligand already lets go of much of its hold on the metal, so its binding includes that, and its first barriers aren't those of the whole molecule. Whether a search finds such a form is partly chance, and can make similar precursors' binding differ by over 2 eV. The precursor's carbon has no sink in the model's main runs, so any that stays shuts the face, and limits the growth by assumption. A lack of deposition by the precursor alone, or a window's upper end, is therefore no sign that it's stable. In the other limit, if its carbon can also become graphite with no barrier, which may be too easy, the precursor alone first goes on depositing at 400 °C in rev-vdW-DF2. Only bare C atoms and chains become graphite, so any other fragments can jam the face, and delay that by over 100 K. Near or below the simulated amounts of Si*, DFT's layers rebuild the face or react, so their saturation is unsure, and a real face may go on reacting.", "rev-vdW-DF2": 0.0, "r²SCAN+rVV10": 0.0, "optB88-vdW": 0.0, "RPBE": 0.0}, {"member": "SiH3N(CH3)2", "note": "As the precursor lands, a ligand already lets go of much of its hold on the metal, so its binding includes that, and its first barriers aren't those of the whole molecule. Whether a search finds such a form is partly chance, and can make similar precursors' binding differ by over 2 eV. The precursor's carbon has no sink in the model's main runs, so any that stays shuts the face, and limits the growth by assumption. A lack of deposition by the precursor alone, or a window's upper end, is therefore no sign that it's stable. In the other limit, if its carbon can also become graphite with no barrier, which may be too easy, the precursor alone first goes on depositing at 400 °C in rev-vdW-DF2. Only bare C atoms and chains become graphite, so any other fragments can jam the face, and delay that by over 100 K. Near or below the simulated amounts of Si*, DFT's layers rebuild the face or react, so their saturation is unsure, and a real face may go on reacting.", "rev-vdW-DF2": 0.0, "r²SCAN+rVV10": 0.0, "optB88-vdW": 0.0, "RPBE": 0.0}, {"member": "SiH4", "note": "As the precursor lands, a ligand already lets go of much of its hold on the metal, so its binding includes that, and its first barriers aren't those of the whole molecule. Whether a search finds such a form is partly chance, and can make similar precursors' binding differ by over 2 eV. The precursor's carbon has no sink in the model's main runs, so any that stays shuts the face, and limits the growth by assumption. A lack of deposition by the precursor alone, or a window's upper end, is therefore no sign that it's stable. In the other limit, if its carbon can also become graphite with no barrier, which may be too easy, the precursor alone first goes on depositing at 400 °C in rev-vdW-DF2. Only bare C atoms and chains become graphite, so any other fragments can jam the face, and delay that by over 100 K. Near or below the simulated amounts of Si*, DFT's layers rebuild the face or react, so their saturation is unsure, and a real face may go on reacting.", "rev-vdW-DF2": 0.0, "r²SCAN+rVV10": 0.0, "optB88-vdW": 0.0, "RPBE": 0.0}, {"member": "SiH4 and then H2", "note": "As the precursor lands, a ligand already lets go of much of its hold on the metal, so its binding includes that, and its first barriers aren't those of the whole molecule. Whether a search finds such a form is partly chance, and can make similar precursors' binding differ by over 2 eV. The precursor's carbon has no sink in the model's main runs, so any that stays shuts the face, and limits the growth by assumption. A lack of deposition by the precursor alone, or a window's upper end, is therefore no sign that it's stable. In the other limit, if its carbon can also become graphite with no barrier, which may be too easy, the precursor alone first goes on depositing at 400 °C in rev-vdW-DF2. Only bare C atoms and chains become graphite, so any other fragments can jam the face, and delay that by over 100 K. Near or below the simulated amounts of N* and Si*, DFT's layers rebuild the face or react, so their saturation is unsure, and a real face may go on reacting.", "rev-vdW-DF2": 0.0, "r²SCAN+rVV10": 0.0, "optB88-vdW": 0.0, "RPBE": 0.0}, {"member": "SiHCl3 and then H2", "note": "As the precursor lands, a ligand already lets go of much of its hold on the metal, so its binding includes that, and its first barriers aren't those of the whole molecule. Whether a search finds such a form is partly chance, and can make similar precursors' binding differ by over 2 eV. The precursor's carbon has no sink in the model's main runs, so any that stays shuts the face, and limits the growth by assumption. A lack of deposition by the precursor alone, or a window's upper end, is therefore no sign that it's stable. In the other limit, if its carbon can also become graphite with no barrier, which may be too easy, the precursor alone first goes on depositing at 400 °C in rev-vdW-DF2. Only bare C atoms and chains become graphite, so any other fragments can jam the face, and delay that by over 100 K. Up to 400 °C the film is etched as TiCl4 in only some functionals (350 to 400 °C in rev-vdW-DF2; 300 to 400 °C in optB88-vdW), so that may be their error. Near or below the simulated amounts of N*, DFT's layers rebuild the face or react, so their saturation is unsure, and a real face may go on reacting.", "rev-vdW-DF2": 0.0, "r²SCAN+rVV10": 0.0, "optB88-vdW": 0.0, "RPBE": 0.0}], "agreement": {"margin": 25.0, "all methods but RPBE": {"on_each_member's_sign": {"agree": 0, "disagree": 0, "too_close_to_tell": 12}, "on_each_pair's_order": {"agree": 0, "disagree": 0, "too_close_to_tell": 66}}, "all methods": {"on_each_member's_sign": {"agree": 0, "disagree": 0, "too_close_to_tell": 12}, "on_each_pair's_order": {"agree": 0, "disagree": 0, "too_close_to_tell": 66}}, "r²SCAN+rVV10 against rev-vdW-DF2": {"on_each_member's_sign": {"agree": 0, "disagree": 0, "too_close_to_tell": 12}, "on_each_pair's_order": {"agree": 0, "disagree": 0, "too_close_to_tell": 66}, "mean_difference": 0.0, "mean_absolute_difference_as_percent_of_the_mean_size": null, "mean_absolute_difference_in_changes_between_members_as_percent_of_their_mean_size": null}, "optB88-vdW against rev-vdW-DF2": {"on_each_member's_sign": {"agree": 0, "disagree": 0, "too_close_to_tell": 12}, "on_each_pair's_order": {"agree": 0, "disagree": 0, "too_close_to_tell": 66}, "mean_difference": 0.0, "mean_absolute_difference_as_percent_of_the_mean_size": null, "mean_absolute_difference_in_changes_between_members_as_percent_of_their_mean_size": null}, "RPBE against rev-vdW-DF2": {"on_each_member's_sign": {"agree": 0, "disagree": 0, "too_close_to_tell": 12}, "on_each_pair's_order": {"agree": 0, "disagree": 0, "too_close_to_tell": 66}, "mean_difference": 0.0, "mean_absolute_difference_as_percent_of_the_mean_size": null, "mean_absolute_difference_in_changes_between_members_as_percent_of_their_mean_size": null}}}]}